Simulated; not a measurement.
{"formula": "YNi4Sn2", "space_group": "I4/mcm", "property": "plasma frequency and Fermi velocity", "method": {"name": "r²SCAN", "program": "The DFT code and BoltzTraP2 26.3.1", "known_error": "In our tests on 28 metals, its plasma frequencies missed the measured ones by 13% in the median and were mostly too high, most of all in the magnets Fe and FeSn, at 1.7 and 2.6 times the measured."}, "notes": ["BoltzTraP2 interpolated the bands from 4200 irreducible k-points. The sums over the Fermi surface are at 300 K, without spin–orbit coupling. The plasma frequency is Drude's, unscreened. All electrons are taken to have one mean free path λ, which isn't calculated. Correlations that make electrons heavier are left out."], "structure": {"cell": {"a": 7.522, "c": 7.923}, "sites": [["Y", "4a", 0, 0, 0.25], ["Ni", "16l", 0.1387, 0.6387, 0.1661], ["Sn", "8h", 0.3401, 0.8401, 0]], "relaxed_in": "r²SCAN", "starting_structure": "a guess, made by putting other elements into another crystal's structure, and relaxing or resizing it with learned potentials"}, "values": {"plasma_frequency_eV": 3.64, "rms_fermi_velocity_1e5_m_per_s": 3.71, "resistivity_times_mean_free_path_1e-16_ohm_m2": 14.3, "lowest_plasma_frequency_eV": 3.2, "highest_plasma_frequency_eV": 4.39, "resistivity_times_mean_free_path_along_best_axis_1e-16_ohm_m2": 10.3, "resistivity_times_mean_free_path_along_worst_axis_1e-16_ohm_m2": 17.9}, "ground_state": {"method": "r²SCAN", "program": "dft", "energy_above_hull_meV_per_atom": 5, "magnetic_order": "none"}, "notes_on_the_results": {"notes": ["The plasma frequency is 3.20 eV in the ab plane and 4.39 along c, with a root mean square of 3.64. On their own k-mesh, these sums have 0.59 states per eV and atom at the Fermi level.", "The resistivity times λ is 17.9 × 10⁻¹⁶ Ω m² in the ab plane and 10.3 along c, with a harmonic mean of 14.3."]}, "run_times": {"this_property": ["r²SCAN single point with band energies (14 atoms, 192 k-points, bands at 40 k-points): 24 s on 4 vCPUs (AMD EPYC).", "r²SCAN single point with band energies, 15 runs (14 atoms, 192 k-points): from 12 s (bands at 102 k-points) to 54 s (bands at 641 k-points) on 16 vCPUs (AMD EPYC), summing to 9.8 min.", "BoltzTraP2, band interpolation and Boltzmann transport, 5 runs (14 atoms, 7 bands): from 3 s (40 irreducible k-points) to 16 s (1,503 irreducible k-points) on 4 vCPUs (AMD EPYC), summing to 32 s.", "BoltzTraP2, band interpolation and Boltzmann transport (14 atoms, 7 bands, 4,200 irreducible k-points): 2.5 min on 32 vCPUs (AMD EPYC).", "Together these used 4.0 vCPU-hours."]}}